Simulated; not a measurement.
{"formula": "Nb2Po4OCl10", "space_group": "P-1", "property": "Bader charges", "method": {"name": "r²SCAN+rVV10, with Bader's analysis of the density", "program": "our DFT code", "known_error": "In our tests on over 100 crystals, our DFT code's and VASP's mean charges of an element differed by 0.01 e in the median, and by about 0.3 e at most, in perchlorates, where our DFT code's match a calculation with all the electrons."}, "notes": ["Sites are numbered by element in the order of the structure's list, and are given only where an element's atoms differ by 0.05 e or more.", "A Bader charge is not an oxidation state: in a salt it's usually smaller, and in an alloy it also counts how the atoms share the space.", "Our own script averages the atoms' charges, and gives any maximum of the density on a bond between two like atoms of a non-metal or metalloid to those atoms.", "The values leave out spin–orbit coupling.", "The remaining notes are on the crystal's structure and ground state.", "Nearly all the compounds of Po from which the hull is built are copies of like elements' compounds, so a missing competing phase is likelier than usual."], "caution": "The crystal's structure or ground state is in some doubt; see the notes after the results.", "values": {"mean_charges_e": {"Nb": 2.55, "Po": 0.44, "O": -1.05, "Cl": -0.58}, "charges_of_unlike_sites_e": {"Cl1": -0.65, "Cl2": -0.58, "Cl3": -0.54, "Cl4": -0.55, "Cl5": -0.58}, "mean_basin_volumes_Å3": {"Nb": 10.5, "Po": 37.0, "O": 13.9, "Cl": 29.3}}, "structure": {"cell": {"a": 6.414, "b": 8.787, "c": 9.003, "alpha": 80.09, "beta": 85.01, "gamma": 72.45}, "sites": [["Nb", "2i", 0.0063, 0.1435, 0.1321], ["Po", "2i", 0.309, 0.5948, 0.3168], ["Po", "2i", 0.4105, 0.2961, 0.5216], ["O", "1a", 0, 0, 0], ["Cl", "2i", 0.0155, 0.3262, 0.3061], ["Cl", "2i", 0.1237, 0.0179, 0.6619], ["Cl", "2i", 0.144, 0.304, 0.9365], ["Cl", "2i", 0.3554, 0.7045, 0.9225], ["Cl", "2i", 0.3719, 0.9861, 0.1962]], "relaxed_in": "r²SCAN+rVV10", "starting_structure": "a guess, made by putting other elements into another crystal's structure, with its cell estimated from like compounds, by learned potentials and a fit to DFT's volumes"}, "ground_state": {"method": "r²SCAN+rVV10", "program": "our DFT code", "energy_above_hull_meV_per_atom": 4, "magnetic_order": "none"}, "notes_on_the_results": {"notes": ["The remaining notes are on the crystal's structure and ground state.", "Spin–orbit coupling narrows the gap in r²SCAN+rVV10 little, if at all. In our tests on such compounds of Pb, Bi or Po, that gap was typically 20 to 30% narrower than HSE06's, which may itself be too wide."]}, "run_times": {"this_property": ["Our DFT code, r²SCAN+rVV10 single point with Bader charges (17 atoms, 96 k-points): 77 s on 16 vCPUs (Intel Xeon)."]}}